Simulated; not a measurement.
{"material": "I4/mmm Ba₂HfS₄(001) on Pnnm FeSe₂(010)", "family": "junctions of semiconductors and insulators", "design": {"substrate": "FeSe2", "film": "Ba2HfS4", "fit": 1}, "method": "One abrupt interface between two stoichiometric slabs in vacuum, at 0 K, with the film strained to the substrate. Indices are on the axes of each space group's standard setting. Each crystal was relaxed beforehand in r²SCAN+rVV10 in VASP. The learned potential PET-MAD ranked its faces and endings, and with D3 chose the arrangement, and but for magnetic metals and some other magnets set the film's thinning and inner displacements and each slab's far face, which DFT holds as they are. r²SCAN+rVV10 in our DFT code (PAW, 480 eV, dipole correction) relaxed up to 6 Å on each side of the interface, and the same atoms of each slab alone, for up to three pairs of endings. The values are those of the pair with the highest work of separation less the cost of its two cuts, which is the potential's less what the bare slabs gain in DFT. Band edges are those of the unstrained bulk crystals in HSE06, plus any spin–orbit shift, lined up by the atoms' potentials in each slab's middle, and followed to the interface along any field there. The spin–orbit shifts of FeSe₂ and Ba₂HfS₄ are from r²SCAN in VASP.", "check_against_measurements": {"summary": "The valence offsets were compared with published measurements on 103 pairs, whatever face was measured, and the conduction offsets on 40, many of them derived from measured gaps. They were 0.91 and 0.93 eV off (root mean square). Half of the valence offsets were within 0.38 eV, but 19 missed by over 1 eV, and the worst by 3.9 eV. Sorted afterwards, those with a face that is said to be made neutral by a partly filled plane, or with a warning of a field, did no better than predicting no change, and those with a gap of over 6 eV were about 1.2 eV off. The work and the dipole are unchecked. About a fifth of the library was added after this comparison: most of its magnets, ordered alloys and semimetals, every crystal of over 24 atoms, and those with Pr, Nd or a noble gas.", "properties": {"valence offset": {"bar": "missed, with a mean error in a change of 0.92 eV, against a bar of 0.35 and 1.76 for predicting no change", "least_change_taken_as_resolved": "0.95 eV"}, "conduction offset": {"bar": "missed, with a mean error in a change of 0.70 eV, against a bar of 0.35 and 1.42 for predicting no change", "least_change_taken_as_resolved": "0.95 eV"}}}, "known_limit": "Our DFT code often warns that a k-mesh, which is shifted off Γ, lacks the crystal's symmetry. For 107 bulk crystals with that warning, the HSE06 gaps were within 0.1 eV of VASP's. Its effect on the slabs is untested.", "warnings": ["Nothing tests how far the two crystals would react in time, or whether this interface could be grown. Other faces, endings or oxygen contents can give very different values."], "caution": "Some of these results are doubtful; see the notes after them.", "substrate": {"formula": "FeSe2", "space_group": "Pnnm", "lattice_lengths_A": [4.77, 5.745, 3.572], "face": "(010)", "cells_in_the_ending": 1, "outer_planes_before_relaxing": "Se, Fe at 0.8 Å, Se at 1.5 Å, Se at 2.9 Å", "on_the_relaxed_bare_face": "each element's outermost atom lies at a depth of 0.0 Å for Se and 0.9 Å for Fe", "hse06_gap_eV": 1.55, "r2scan_rvv10_gap_without_spin_orbit_coupling_eV": 0.79, "spin_orbit_coupling_included": true, "bare_ionisation_energy_eV": 5.53, "bare_electron_affinity_eV": 3.98}, "film": {"formula": "Ba2HfS4", "space_group": "I4/mmm", "lattice_lengths_A": [4.922, 4.922, 15.737], "face": "(001)", "cells_in_the_ending": 1, "outer_planes_before_relaxing": "S, Ba at 0.3 Å, HfS₂ at 2.6 Å", "on_the_relaxed_bare_face": "each element's outermost atom lies at a depth of 0.0 Å for S, 0.4 Å for Ba and 2.6 Å for Hf", "note": "The lattice lengths are the unstrained crystal's, and the bare levels the strained film's.", "hse06_gap_eV": 1.62, "r2scan_rvv10_gap_without_spin_orbit_coupling_eV": 1.15, "spin_orbit_coupling_included": true, "bare_ionisation_energy_eV": 4.72, "bare_electron_affinity_eV": 3.1}, "fit": "3 cells of Ba₂HfS₄(001) on 4 of FeSe₂(010), with [010] along [100], in 68.2 Å² and 159 atoms; the film is strained by −3.1% and −3.2% in the plane and +1.9% along its normal", "values": {"valence_offset_eV": -0.36, "conduction_offset_eV": -0.29, "work_of_separation_J_per_m2": 0.58, "shortest_distance_across_A": 3.17, "interface_dipole_eV": -1.17, "alignment": "staggered (type II), with the lower conduction edge in Ba₂HfS₄ and the higher valence edge in FeSe₂"}, "standard_errors": {}, "definitions": {"valence_offset_eV": "The film's valence edge less the substrate's.", "conduction_offset_eV": "The film's conduction edge less the substrate's.", "work_of_separation_J_per_m2": "The energy to part the interface into two relaxed slabs, with the film still strained.", "shortest_distance_across_A": "The shortest distance between an atom of the substrate and one of the film.", "interface_dipole_eV": "How far joining raises the film's levels against the substrate's, from where a common vacuum level puts them."}, "search": ["the learned potential PET-MAD, with D3's dispersion, relaxed 32 placings, and has a work of separation of 0.59 J/m² for this one", "FeSe₂ ends, before relaxing and in one cell of its face, in Se, Fe at 0.8 Å, Se at 1.5 Å, Se at 2.9 Å", "Ba₂HfS₄ ends, before relaxing and in one cell of its face, in S, Ba at 0.3 Å, HfS₂ at 2.6 Å"], "other_endings": [], "bonding": "shortest distance across 3.17 Å (Ba–Se, the film's atom first); contacts within 1.17 times their covalent radii and 0.7 Å of both atoms' shortest: Ba–Se 5.9 per nm² at 3.17–3.39 Å", "structure": {"cell_A": [[0.0, 4.77, 0.0], [-14.287, 0.0, 0.0], [0.0, 0.0, 60.48]], "symbols": "Se Fe Se Se Fe Se Se Fe Se Se Fe Se Se Fe Se Se Fe Se Se Fe Se Se Fe Se Se Fe Se Se Fe Se Se Fe Se Se Fe Se Se Fe Se Se Fe Se Se Fe Se Se Fe Se Se Fe Se Se Fe Se Se Fe Se Se Fe Se Se Fe Se Se Fe Se Se Fe Se Se Fe Se Se Fe Se Se Fe Se Se Fe Se Se Fe Se Se Fe Se Se Fe Se Se Fe Se Se Fe Se S Ba Hf S S Ba S S Ba Hf S S Ba S S Ba Hf S S Ba S S Ba Hf S S Ba S S Ba Hf S S Ba S S Ba Hf S S Ba S S Ba Hf S S Ba S S Ba Hf S S Ba S S Ba Hf S S Ba S", "substrate_atoms": 96, "positions_from_the_learned_potential_A": [[-10.72, 3.74, 7.49], [-8.93, 2.48, 8.39], [-10.72, 1.02, 8.97], [-8.93, 3.42, 10.4], [-10.72, 4.76, 11.15], [-8.93, 1.37, 11.9], [-10.71, 3.75, 13.27], [-8.93, 2.39, 14.02], [-10.71, 1.02, 14.77], [-8.93, 3.4, 16.14], [-10.71, 0.0, 16.89], [-8.93, 1.37, 17.64], [-10.71, 3.75, 19.02], [-8.93, 2.39, 19.77], [-10.71, 1.02, 20.52], [-8.93, 3.4, 21.89], [-10.71, 0.0, 22.64], [-8.93, 1.37, 23.39], [-10.72, 3.75, 24.76], [-8.93, 2.38, 25.51], [-10.72, 1.03, 26.25], [-8.94, 3.41, 27.67], [-10.72, 0.09, 28.28], [-8.92, 1.36, 29.09], [-7.14, 3.74, 7.49], [-5.36, 2.48, 8.39], [-7.14, 1.02, 8.97], [-5.36, 3.42, 10.4], [-7.14, 4.76, 11.15], [-5.36, 1.37, 11.9], [-7.14, 3.75, 13.27], [-5.36, 2.39, 14.02], [-7.14, 1.02, 14.77], [-5.36, 3.4, 16.14], [-7.14, 0.0, 16.89], [-5.36, 1.37, 17.64], [-7.14, 3.75, 19.02], [-5.36, 2.39, 19.77], [-7.14, 1.02, 20.52], [-5.36, 3.4, 21.89], [-7.14, 0.0, 22.64], [-5.36, 1.37, 23.39], [-7.14, 3.75, 24.76], [-5.35, 2.38, 25.51], [-7.14, 1.02, 26.24], [-5.34, 3.41, 27.67], [-7.14, 0.07, 28.27], [-5.36, 1.36, 29.09], [-3.57, 3.74, 7.49], [-1.79, 2.48, 8.39], [-3.57, 1.02, 8.97], [-1.79, 3.42, 10.4], [-3.57, 4.76, 11.15], [-1.79, 1.37, 11.9], [-3.57, 3.75, 13.27], [-1.79, 2.39, 14.02], [-3.57, 1.02, 14.77], [-1.79, 3.4, 16.14], [-3.57, 0.0, 16.89], [-1.79, 1.37, 17.64], [-3.57, 3.75, 19.02], [-1.79, 2.39, 19.77], [-3.57, 1.02, 20.52], [-1.79, 3.4, 21.89], [-3.57, 0.0, 22.64], [-1.79, 1.37, 23.39], [-3.57, 3.75, 24.76], [-1.78, 2.38, 25.51], [-3.56, 1.03, 26.25], [-1.76, 3.41, 27.69], [-3.55, 0.09, 28.28], [-1.77, 1.4, 29.17], [-0.0, 3.74, 7.49], [-12.5, 2.48, 8.39], [-0.0, 1.02, 8.97], [-12.5, 3.42, 10.4], [-0.0, 4.76, 11.15], [-12.5, 1.37, 11.9], [0.0, 3.75, 13.27], [-12.5, 2.39, 14.02], [0.0, 1.02, 14.77], [-12.5, 3.4, 16.14], [0.0, 0.0, 16.89], [-12.5, 1.37, 17.64], [0.0, 3.75, 19.02], [-12.5, 2.39, 19.77], [0.0, 1.02, 20.52], [-12.5, 3.4, 21.89], [0.0, 0.0, 22.64], [-12.5, 1.37, 23.39], [-14.29, 3.75, 24.76], [-12.5, 2.38, 25.51], [-14.28, 1.03, 26.25], [-12.51, 3.41, 27.69], [-14.28, 0.1, 28.27], [-12.51, 1.4, 29.17], [-2.38, 4.34, 52.99], [-4.76, 1.96, 52.61], [-2.38, 4.34, 50.43], [-2.37, 1.96, 50.38], [-4.76, 4.34, 50.38], [-4.76, 1.96, 48.08], [-2.38, 4.35, 47.8], [-4.76, 1.96, 44.97], [-2.38, 4.35, 44.68], [-4.76, 1.96, 42.37], [-4.76, 4.35, 42.37], [-2.38, 1.96, 42.37], [-7.14, 4.35, 40.06], [-4.76, 1.96, 39.78], [-2.38, 4.35, 36.95], [-4.76, 1.96, 36.66], [-7.14, 4.34, 34.25], [-7.14, 1.96, 34.39], [-4.76, 4.36, 34.41], [-4.73, 1.98, 32.17], [-7.14, 4.3, 31.74], [-11.9, 4.34, 52.99], [-14.28, 1.96, 52.61], [-11.91, 4.34, 50.43], [-11.9, 1.96, 50.38], [-0.0, 4.34, 50.38], [-14.28, 1.96, 48.08], [-11.9, 4.35, 47.8], [-14.29, 1.96, 44.97], [-11.9, 4.35, 44.68], [-14.29, 1.96, 42.37], [-14.28, 4.35, 42.37], [-11.9, 1.96, 42.37], [-2.38, 4.35, 40.06], [-14.29, 1.96, 39.78], [-11.9, 4.35, 36.95], [-14.28, 1.96, 36.66], [-2.38, 4.35, 34.31], [-2.35, 1.96, 34.4], [-14.29, 4.37, 34.29], [-14.29, 2.01, 32.02], [-2.44, 4.3, 31.77], [-7.14, 4.34, 52.99], [-9.52, 1.96, 52.61], [-7.15, 4.34, 50.43], [-7.14, 1.96, 50.38], [-9.53, 4.34, 50.38], [-9.52, 1.96, 48.08], [-7.14, 4.35, 47.8], [-9.52, 1.96, 44.97], [-7.14, 4.35, 44.68], [-9.52, 1.96, 42.37], [-9.52, 4.35, 42.37], [-7.14, 1.96, 42.37], [-11.9, 4.35, 40.06], [-9.52, 1.96, 39.78], [-7.14, 4.35, 36.95], [-9.52, 1.96, 36.66], [-11.91, 4.35, 34.31], [-11.93, 1.96, 34.4], [-9.52, 4.36, 34.41], [-9.56, 1.97, 32.17], [-11.84, 4.3, 31.77]], "relaxed_positions_A": [[-10.72, 3.74, 7.49], [-8.93, 2.48, 8.39], [-10.72, 1.02, 8.97], [-8.93, 3.42, 10.4], [-10.72, 4.76, 11.15], [-8.93, 1.37, 11.9], [-10.71, 3.75, 13.27], [-8.93, 2.39, 14.02], [-10.71, 1.02, 14.77], [-8.93, 3.4, 16.14], [-10.71, 0.0, 16.89], [-8.93, 1.37, 17.64], [-10.71, 3.75, 19.02], [-8.93, 2.39, 19.77], [-10.71, 1.02, 20.52], [-8.93, 3.4, 21.89], [-10.71, 0.0, 22.64], [-8.93, 1.37, 23.39], [-10.72, 3.75, 24.76], [-8.93, 2.38, 25.51], [-10.72, 1.03, 26.25], [-8.94, 3.42, 27.67], [-10.73, 0.06, 28.3], [-8.93, 1.36, 29.09], [-7.14, 3.74, 7.49], [-5.36, 2.48, 8.39], [-7.14, 1.02, 8.97], [-5.36, 3.42, 10.4], [-7.14, 4.76, 11.15], [-5.36, 1.37, 11.9], [-7.14, 3.75, 13.27], [-5.36, 2.39, 14.02], [-7.14, 1.02, 14.77], [-5.36, 3.4, 16.14], [-7.14, 0.0, 16.89], [-5.36, 1.37, 17.64], [-7.14, 3.75, 19.02], [-5.36, 2.39, 19.77], [-7.14, 1.02, 20.52], [-5.36, 3.4, 21.89], [-7.14, 0.0, 22.64], [-5.36, 1.37, 23.39], [-7.14, 3.75, 24.76], [-5.36, 2.38, 25.51], [-7.14, 1.02, 26.25], [-5.35, 3.42, 27.67], [-7.14, 0.05, 28.31], [-5.36, 1.36, 29.09], [-3.57, 3.74, 7.49], [-1.79, 2.48, 8.39], [-3.57, 1.02, 8.97], [-1.79, 3.42, 10.4], [-3.57, 4.76, 11.15], [-1.79, 1.37, 11.9], [-3.57, 3.75, 13.27], [-1.79, 2.39, 14.02], [-3.57, 1.02, 14.77], [-1.79, 3.4, 16.14], [-3.57, 0.0, 16.89], [-1.79, 1.37, 17.64], [-3.57, 3.75, 19.02], [-1.79, 2.39, 19.77], [-3.57, 1.02, 20.52], [-1.79, 3.4, 21.89], [-3.57, 0.0, 22.64], [-1.79, 1.37, 23.39], [-3.57, 3.75, 24.76], [-1.79, 2.38, 25.51], [-3.57, 1.03, 26.25], [-1.77, 3.42, 27.66], [-3.56, 0.06, 28.3], [-1.77, 1.41, 29.16], [-0.0, 3.74, 7.49], [-12.5, 2.48, 8.39], [-0.0, 1.02, 8.97], [-12.5, 3.42, 10.4], [-0.0, 4.76, 11.15], [-12.5, 1.37, 11.9], [0.0, 3.75, 13.27], [-12.5, 2.39, 14.02], [0.0, 1.02, 14.77], [-12.5, 3.4, 16.14], [0.0, 0.0, 16.89], [-12.5, 1.37, 17.64], [0.0, 3.75, 19.02], [-12.5, 2.39, 19.77], [0.0, 1.02, 20.52], [-12.5, 3.4, 21.89], [0.0, 0.0, 22.64], [-12.5, 1.37, 23.39], [-14.29, 3.75, 24.76], [-12.5, 2.38, 25.51], [-14.29, 1.04, 26.25], [-12.51, 3.42, 27.66], [-14.29, 0.08, 28.28], [-12.51, 1.41, 29.16], [-2.38, 4.33, 52.94], [-4.76, 1.94, 52.56], [-2.38, 4.33, 50.38], [-2.38, 1.94, 50.34], [-4.76, 4.33, 50.34], [-4.76, 1.95, 48.04], [-2.38, 4.33, 47.75], [-4.76, 1.95, 44.93], [-2.38, 4.33, 44.64], [-4.76, 1.95, 42.33], [-4.76, 4.33, 42.33], [-2.38, 1.95, 42.33], [-7.14, 4.33, 40.02], [-4.76, 1.95, 39.73], [-2.38, 4.33, 36.91], [-4.76, 1.95, 36.62], [-7.14, 4.33, 34.23], [-7.14, 1.95, 34.33], [-4.76, 4.35, 34.35], [-4.72, 1.98, 32.14], [-7.14, 4.29, 31.67], [-11.91, 4.33, 52.94], [-14.29, 1.94, 52.56], [-11.91, 4.33, 50.38], [-11.9, 1.94, 50.34], [-0.0, 4.33, 50.34], [-14.28, 1.95, 48.04], [-11.91, 4.33, 47.75], [-14.29, 1.95, 44.93], [-11.9, 4.33, 44.64], [-14.29, 1.95, 42.33], [-14.28, 4.33, 42.33], [-11.91, 1.95, 42.33], [-2.38, 4.33, 40.02], [-14.29, 1.95, 39.73], [-11.91, 4.33, 36.91], [-14.29, 1.95, 36.62], [-2.38, 4.34, 34.29], [-2.35, 1.95, 34.35], [-14.29, 4.35, 34.24], [-14.29, 1.97, 31.99], [-2.43, 4.29, 31.7], [-7.14, 4.33, 52.94], [-9.52, 1.94, 52.56], [-7.15, 4.33, 50.38], [-7.14, 1.94, 50.34], [-9.53, 4.33, 50.34], [-9.52, 1.95, 48.04], [-7.14, 4.33, 47.75], [-9.52, 1.95, 44.93], [-7.14, 4.33, 44.64], [-9.52, 1.95, 42.33], [-9.52, 4.33, 42.33], [-7.14, 1.95, 42.33], [-11.9, 4.33, 40.02], [-9.52, 1.95, 39.73], [-7.14, 4.33, 36.91], [-9.52, 1.95, 36.62], [-11.91, 4.34, 34.29], [-11.93, 1.95, 34.35], [-9.52, 4.35, 34.35], [-9.56, 1.98, 32.14], [-11.85, 4.29, 31.7]], "largest_force_eV_per_A": 0.061}, "notes_on_the_results": {"warnings": ["Alone, the slab of FeSe₂ has states deep in its gap, as a face that isn't fully reconstructed does. Its bare levels, the dipole and the work may therefore be far from a real surface's, and so may the line-up where the crystals hardly bond.", "In the slab of Ba₂HfS₄, the elements' potentials have shifted from the bulk's by amounts that differ by 0.37 eV, and their mean places its edges.", "The comparison with measurements had no search of the whole zone, and took every spin–orbit shift from r²SCAN, so it doesn't test how the edges of FeSe₂ are found here."]}, "run_times": ["structure search with the learned potential PET-MAD and D3 (159 atoms): 196 s on 16 vCPUs (AMD EPYC).", "r²SCAN+rVV10 potentials and edges of a bulk crystal in our DFT code, 2 runs (6 to 7 atoms): 6 to 10 s each on 16 vCPUs (AMD EPYC).", "HSE06 band edges of a bulk crystal in our DFT code, 2 runs (6 to 7 atoms): 9 to 12 s each on 16 vCPUs (AMD EPYC).", "r²SCAN+rVV10 relaxation of a slab in our DFT code, 3 runs (63 to 159 atoms): 71 to 1,398 s each on 16 vCPUs (AMD EPYC, Intel Xeon).", "r²SCAN+rVV10 single point of a slab in our DFT code, 3 runs (63 to 159 atoms): 54 to 668 s each on 16 vCPUs (AMD EPYC, Intel Xeon).", "HSE06 band edges of FeSe₂, at listed points and over the zone, in our DFT code (6 atoms): 11 s on 16 vCPUs (AMD EPYC).", "HSE06 band edges of Ba₂HfS₄, at listed points and over the zone, in our DFT code (7 atoms): 13 s on 16 vCPUs (AMD EPYC)."]}